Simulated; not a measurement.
{"property": "nucleation of a metal on a surface: a small cluster, flat against heaped", "metal": "In", "atoms": 4, "substrate": "Cu(100)", "series": ["In clusters on Cu(100), by the number of atoms", "Clusters of 4 atoms on Cu(100), by the metal", "Clusters of 4 In atoms, by the substrate"], "slab": "The slab was cut from the bulk crystal, and its lowest 32 atoms are held. Its cell has 80 atoms.", "method": "Plane-wave PAW DFT, with a dipole correction, a 3×3 k-mesh and 0.15 eV of Gaussian smearing, from which the energies are extrapolated to none. r²SCAN+rVV10 (cutoff 450 eV) chose the structures. RPBE (420 eV) and PBEsol (420 eV) relaxed those again wherever they give a value, with no wider search. Each of these has its own lattice constant. In the DFT code each final energy had a search for lower electronic states with collinear spins, which doesn't try every magnetic order. There is no spin–orbit, zero-point or thermal term, and no vibrations were calculated. The free atom is in each method's lowest state, which needn't be the real atom's.", "search": "The learned potentials PET-MAD-S v1.6.0 and PET-OMat-S v1.0.0 (with D3) relaxed 200 random, grown and altered starts, and any that split or came within 4.3 Å of its periodic image was dropped. r²SCAN+rVV10 at 450 eV on a 2×2 k-mesh shifted off Γ began to relax 13 of their low structures, and went on with 6, of which 4 had the full settings. A potential also chose some of the relaxations' steps, but every structure here ends on DFT's own forces (at most 0.06 eV/Å, or 0.08 in the other relaxed methods).", "definitions": "A cluster is heaped if an atom sits on top of others, or stands over 1.2 Å above one and clearly further from the slab, so an upright one counts. Any other is called flat, and can be tilted, puckered or even three-dimensional. Either may be a saddle. One under which a bond of the slab has parted counts apart, as reacted. Reactions, alloying and defects weren't searched for. But for their difference, the energies are of the lower of flat and heaped, and a positive binding is a gain.", "known_errors": "This method missed our own marks against measurements. In r²SCAN+rVV10, dimers' binding on metals had a median error of 47% (0.09 eV; always guessing the measured median gives 34%), too strong in 6 of 14, with the right sign in 10 of 11 changes over 0.1 eV. Lone atoms' binding, nearly all on metals, had a median error of 26% (0.53 eV; always guessing the measured median gives 15%), too strong in 21 of 26, with the right sign in 48 of 62 changes over 0.1 eV. Whether the flat cluster of six is the lower gave the observed wetting in 50 of 59 pairs, and wrongly said 'wets' in 9 and 'does not wet' in 0, while guessing that metals alone are wetted gets 50. No nitride, silica or passivated face was among these. A search of twice the effort from another seed, on 25 random pairs of this sort, ended over 0.1 eV lower for 8 of 129 structures and as much higher for 1 (by at most 1.2 eV, or 11% of that one's binding against free atoms). It found 6 forms that the first hadn't, and missed 3. With a denser mesh (and a metal one layer thicker) or a wider sheet, the binding per atom of 12 clusters of four against free atoms moved by at most 0.09 eV (2%). Heaped less flat moved by at most 0.11 eV (10% of its mean size), but for one case whose new search missed the lowest heap, by 2.0 eV.", "energies_eV": {"heaped less flat, for the whole cluster (positive if flat is lower)": {"r²SCAN+rVV10": 0.87, "RPBE": 0.53, "PBEsol": 0.8}, "binding per atom, against lone adatoms": {"r²SCAN+rVV10": 0.04, "RPBE": -0.01, "PBEsol": 0.04}, "binding of the last atom, against a lone adatom": {"r²SCAN+rVV10": 0.1, "RPBE": -0.01, "PBEsol": 0.1}, "binding per atom, against free atoms": {"r²SCAN+rVV10": 3.17, "RPBE": 2.28, "PBEsol": 3.17}, "binding against two clusters, of 2 and 2 atoms": {"r²SCAN+rVV10": 0.1, "RPBE": -0.03, "PBEsol": 0.09}}, "agreement_on_the_sign": {"heaped less flat, for the whole cluster (positive if flat is lower)": "all 3 methods agree", "binding per atom, against lone adatoms": "too close to tell, as a value is within 0.04 eV of zero"}, "structures_in_r²SCAN+rVV10": {"surface_cell_ang": [[10.07, 0.0], [0.0, 10.07]], "flat": {"shape": "planar", "raised_atoms": 0, "distances_between_neighbours_ang": [3.43, 3.43, 3.43, 3.43], "each_atom's_nearest_in_the_slab_ang": ["Cu 2.69, Cu 2.69, Cu 2.72, Cu 2.72", "Cu 2.69, Cu 2.69, Cu 2.72, Cu 2.72", "Cu 2.69, Cu 2.69, Cu 2.72, Cu 2.72", "Cu 2.69, Cu 2.69, Cu 2.72, Cu 2.72"], "heights_over_the_clean_slab's_highest_atom_but_H_ang": [2.04, 2.04, 2.04, 2.04], "largest_move_of_a_slab_atom_but_H_ang": 0.06, "bader_charge_e": 0.98, "atoms'_Hirshfeld_moments_muB": [0.0, 0.0, 0.0, 0.0], "moment_of_the_cell_muB": 0.0, "work_function_eV": 4.32, "binding_within_the_cluster_lifted_off_and_frozen_eV": 4.19, "binding_of_that_frozen_cluster_to_the_slab_eV": 8.48, "distance_to_its_periodic_image_ang": 5.2, "atoms_from_its_middle_ang": ["In 0.00 2.43 0.00", "In 2.43 0.00 0.00", "In 0.00 -2.43 0.00", "In -2.43 0.00 0.00"], "nearest_slab_atoms_ang": ["Cu 1.27 -1.27 -2.07", "Cu 1.27 1.27 -2.07", "Cu -1.27 -1.27 -2.07", "Cu -1.27 1.27 -2.07", "Cu 1.27 -3.79 -1.98", "Cu 3.79 -1.27 -1.98", "Cu 1.27 3.79 -1.98", "Cu -3.79 -1.27 -1.98", "Cu -3.79 1.27 -1.98", "Cu 3.79 1.27 -1.98", "Cu -1.27 -3.79 -1.98", "Cu -1.27 3.79 -1.98"]}, "heaped": {"shape": "three-dimensional", "raised_atoms": 1, "distances_between_neighbours_ang": [2.97, 2.97, 3.0, 3.23, 3.23], "each_atom's_nearest_in_the_slab_ang": ["Cu 2.50, Cu 2.77, Cu 2.77", "Cu 4.14", "Cu 2.58, Cu 2.61, Cu 2.77, Cu 2.79", "Cu 2.58, Cu 2.61, Cu 2.77, Cu 2.79"], "heights_over_the_clean_slab's_highest_atom_but_H_ang": [2.11, 4.21, 2.02, 2.02], "largest_move_of_a_slab_atom_but_H_ang": 0.1, "bader_charge_e": 0.72, "atoms'_Hirshfeld_moments_muB": [0.0, 0.0, 0.0, 0.0], "moment_of_the_cell_muB": 0.0, "work_function_eV": 4.24, "binding_within_the_cluster_lifted_off_and_frozen_eV": 4.7, "binding_of_that_frozen_cluster_to_the_slab_eV": 7.1, "distance_to_its_periodic_image_ang": 6.9, "atoms_from_its_middle_ang": ["In -1.29 -1.29 -0.48", "In 0.23 0.23 1.62", "In 1.92 -0.86 -0.57", "In -0.86 1.92 -0.57"], "nearest_slab_atoms_ang": ["Cu -2.18 -2.18 -2.63", "Cu -2.13 2.94 -2.57", "Cu 2.94 -2.13 -2.57", "Cu 2.97 0.42 -2.58", "Cu 0.42 2.97 -2.58", "Cu 0.43 0.43 -2.51", "Cu 0.38 -2.14 -2.52", "Cu -2.14 0.38 -2.52"]}}, "lone_adatom": {"binding_against_the_free_atom_eV": {"r²SCAN+rVV10": 3.13, "RPBE": 2.29, "PBEsol": 3.13}, "in_r²SCAN+rVV10": {"each_atom's_nearest_in_the_slab_ang": ["Cu 2.66, Cu 2.66, Cu 2.66, Cu 2.66"], "heights_over_the_clean_slab's_highest_atom_but_H_ang": [1.97], "largest_move_of_a_slab_atom_but_H_ang": 0.04, "bader_charge_e": 0.32, "atoms'_Hirshfeld_moments_muB": [0.0], "moment_of_the_cell_muB": 0.0, "work_function_eV": 4.42}}, "free_atom's_unpaired_electrons": {"r²SCAN+rVV10": 1.0, "RPBE": 1.0, "PBEsol": 1.0}, "clean_slab_in_r²SCAN+rVV10": {"work_function_eV": 4.6}, "other_runs": "Those of the lone adatom, the clean slab and the other references are in this pair's record of two atoms, and each smaller cluster's in its own.", "run_times": ["search for a cluster's structures on the learned potential PET-MAD-S v1.6.0 (84 atoms): 388 s on 8 vCPUs (AMD EPYC).", "search for a cluster's structures on the learned potential PET-OMat-S v1.0.0 (84 atoms): 174 s on 8 vCPUs (Intel Xeon).", "r²SCAN+rVV10 points of a first look at a cluster (first steps chosen on PET-MAD-S v1.6.0, corrected to them), in the DFT code, 6 runs (84 atoms): 112 to 213 s each on 8 vCPUs (AMD EPYC 9755, Intel Xeon).", "r²SCAN+rVV10 points of a first look at a cluster (first steps chosen on PET-OMat-S v1.0.0, corrected to them), in the DFT code, 7 runs (84 atoms): 75 to 281 s each on 8 vCPUs (AMD EPYC, AMD EPYC 9755, Intel Xeon).", "r²SCAN+rVV10 points that relax a cluster, with the search for lower states (first steps chosen on PET-MAD-S v1.6.0, corrected to them), in the DFT code, 2 runs (84 atoms): 710 to 987 s each on 16 vCPUs (Intel Xeon).", "r²SCAN+rVV10 points that relax a cluster, with the search for lower states (first steps chosen on PET-OMat-S v1.0.0, corrected to them), in the DFT code, 2 runs (84 atoms): 757 to 1,114 s each on 16 vCPUs (AMD EPYC, AMD EPYC 9755).", "RPBE points that relax a cluster, with the search for lower states (first steps chosen on PET-OMat-S v1.0.0, corrected to them), in the DFT code (84 atoms): 639 s on 16 vCPUs (Intel Xeon).", "PBEsol points that relax a cluster, with the search for lower states (first steps chosen on PET-OMat-S v1.0.0, corrected to them), in the DFT code (84 atoms): 355 s on 16 vCPUs (AMD EPYC).", "r²SCAN+rVV10 single points of a cluster lifted off its slab, with the search for lower states, in the DFT code, 2 runs (4 atoms): 224 to 425 s each on 8 vCPUs (Intel Xeon).", "RPBE points that relax a cluster, with the search for lower states (first steps chosen on PET-MAD-S v1.6.0, corrected to them), in the DFT code (84 atoms): 437 s on 16 vCPUs (Intel Xeon 6975P-C).", "PBEsol points that relax a cluster, with the search for lower states (first steps chosen on PET-MAD-S v1.6.0, corrected to them), in the DFT code (84 atoms): 281 s on 16 vCPUs (Intel Xeon)."]}